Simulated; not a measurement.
{"property": "binding of a point defect to a dislocation", "host": "Mo", "host_structure": "bcc", "dislocation": "1/2⟨111⟩ 71° mixed dislocation", "burgers_vector": "1/2⟨111⟩, 2.71 Å long", "line": "⟨111⟩", "glide_plane": "{110}", "defect": "Bi in place of Mo", "series": ["Substitutes for Mo, and its vacancy, at the 1/2⟨111⟩ 71° mixed dislocation in Mo, by defect", "Bi in place of Mo at the dislocations of Mo, by dislocation", "Substitutional Bi at the 1/2⟨111⟩ 71° mixed dislocation in bcc elements, by host"], "definition": "The defect's energy in the perfect crystal less that at its best place found at the core, each over the same cell without it, so that a positive value means attraction. The defect is defined by the atoms added and removed, and may take any shape.", "cell": "A periodic cell of 609 atoms, 8.1 Å long along the line, has two straight dislocations of opposite sign. Each lies 22 Å from the nearest other, and the cell was strained to cancel its mean normal stresses across the line, which leaves shear stresses of up to 0.6 GPa. One dislocation takes the defect.", "method": "Plane-wave PAW DFT in our DFT code, at 0 K, with no vibrations or spin–orbit coupling. Every run has a cutoff of 330 eV (the middle of its fade, and below the program's default for many elements) and Gaussian smearing of 0.25 eV. PBEsol relaxed the structures, at its own lattice. The values in r²SCAN and RPBE are single points on those, scaled to each one's own volume. Each supercell's energy follows our DFT code's search for lower electronic states, magnetic ones included. The reference is a perfect supercell of 216 atoms with the same length along the line. Forces are under 0.02 eV/Å, with the atoms over 11 Å across the line from the defect held, on a 1×1×2 k-mesh that is shifted by a quarter step. Half-shifted meshes of 2×2×8 and 3×3×8 in the two cells, run from the same moments with no new search, change PBEsol's binding by +0.10 eV, which is added to each method's value. They also decide between places within 0.08 eV.", "search": "At the core the learned potential PET-MAD made 33 relaxations, from unlike sites and from random leaps. DFT relaxed 4 structures: the lowest of those and some sites picked for their strain or bonding. The perfect crystal was searched likewise, with 1 in DFT.", "known_errors": "This kind of calculation narrowly missed its check against measurements. r²SCAN gave 9 of 13 bindings within a factor of 1.5 (median error 18%), while H in Al, N in Fe, O in Ta and Ag in Al were 36 to 70% too weak. Differences between like cases had 13 of 16 signs right, but a median error of 53%, where 50% was allowed. That covers only the hosts Al, Fe, Ni, Cu, Ag, Ta and W. In a test with embedded-atom potentials, this cell bound a vacancy 9% more strongly in W and 9% more strongly in Fe than a cell over twice as wide. In 5 DFT repeats, a line at least half as long again changed the binding by 0.015 eV (3%) on average. In 11 random cases, a search twice as wide and from another seed changed none by over 0.03 eV (3%). On nine bindings in Al, Cu, Mo and W, eight of them in smaller cells, r²SCAN in VASP differed by 0.012 eV (2%) on average, and by at most 0.035 eV (9%). On 27 in Al, Nb and Ta it differed by 0.029 eV (4%) on average, and most for Fe, whose moments differed too: by 0.12 eV (14%) in Ta, and by 0.23 eV in Nb, where our DFT code found no binding. In 58 tests of r²SCAN, PBEsol and RPBE on small cells, these settings gave forces within 0.5% of those at 600 eV with the default cores.", "binding_energy_eV": {"PBEsol": 1.5, "r²SCAN": 1.53, "RPBE": 1.5}, "agreement": "All find attraction. They span 0.03 eV, or 2% of their mean size.", "by_place": {"about": "PBEsol's binding at each unlike place that it relaxed, on the relaxations' mesh, plus the finer meshes' change of the best place's binding. So the other rows can be 0.1 eV off.", "columns": ["x from the core's middle (Å)", "y", "the clean site's volume (% over the crystal's)", "nearest atoms", "binding (eV)"], "rows": [[-1.2, 1.9, 12.4, "13 Mo at 2.77–3.42 Å", 1.5], [1.2, -0.3, -3.1, "11 Mo at 2.60–3.22 Å", 0.19], [-18.5, 0.2, 0.0, "14 Mo at 2.79–3.16 Å", 0.1, "between the dislocations"], [0.0, -2.7, -4.9, "14 Mo at 2.69–3.11 Å", -0.42]]}, "structures_in_PBEsol": {"about": "Of the main states. Atoms are given in Å from the guest, with z along the line, and at the core y normal to {110}. The crystal's nearest neighbours are 2.71 Å apart. A Löwdin charge depends on its basis, and suits only a comparison of the two places.", "clean_core": {"atoms_unlike_the_crystal's_by_common_neighbour_analysis_in_2.71_ang_of_line": {"other": 4}}, "at_the_core": {"ang_from_the_core's_middle": 2.3, "side": "away from the extra half-plane (stretched)", "clean_site's_Voronoi_volume_percent_over_the_crystal's": 12.4, "nearest_atoms": "13 Mo at 2.77–3.42 Å", "ang_off_its_site": 0.27, "host_atoms_that_moved_over_0.3_bonds": 0, "Lowdin_charge_e": -0.07, "moment_added_to_the_cell_muB": 0.0, "atoms": ["Bi 0.00 0.00 0.00", "Mo 1.44 2.20 -0.86", "Mo 0.08 -2.45 -1.29", "Mo -0.25 0.03 2.79", "Mo 0.10 -2.42 1.44", "Mo -0.26 -0.02 -2.83", "Mo -1.51 2.23 0.91", "Mo 1.36 2.11 1.92", "Mo -1.46 2.16 -1.84", "Mo 3.04 0.02 1.16", "Mo -3.07 0.09 -1.06", "Mo -2.27 -2.26 0.62", "Mo 3.01 0.02 -1.58", "Mo 2.42 -2.37 -0.44", "Mo -3.05 0.10 1.66", "Mo -2.26 -2.25 -2.11", "Mo 2.41 -2.35 2.27"]}, "in_the_perfect_crystal": {"nearest_atoms": "14 Mo at 2.79–3.15 Å", "ang_off_its_site": 0.0, "host_atoms_that_moved_over_0.3_bonds": 0, "Lowdin_charge_e": -0.02, "moment_added_to_the_cell_muB": 0.0, "atoms": ["Bi 0.00 0.00 0.00", "Mo 0.00 0.00 -2.79", "Mo 0.00 0.00 2.79", "Mo 2.64 0.00 0.94", "Mo -2.64 0.00 -0.93", "Mo -1.32 -2.29 0.94", "Mo 1.32 2.29 -0.94", "Mo 1.32 -2.29 -0.94", "Mo -1.33 2.29 0.94", "Mo -1.28 2.23 -1.82", "Mo 1.28 -2.23 1.82", "Mo -1.29 -2.23 -1.82", "Mo 2.57 0.00 -1.82", "Mo 1.29 2.23 1.82", "Mo -2.57 0.00 1.82"]}}, "run_times": ["PBEsol relaxation of the host alone in the dipole's cell, with a search for lower electronic states, in our DFT code (609 atoms): 175 s on one H200.", "a search of a defect's sites and shapes, with the learned potential PET-MAD, 2 runs (216 to 609 atoms): 94 to 262 s each on 16 vCPUs (AMD EPYC, Intel Xeon).", "PBEsol relaxation of the defect in the dipole's cell, with a search for lower electronic states, in our DFT code, 4 runs (609 atoms): 165 to 169 s each on one H100.", "PBEsol single point of the host alone in the dipole's cell, on a finer mesh, in our DFT code (609 atoms): 94 s on one H100.", "PBEsol single point of the defect in the dipole's cell, on a finer mesh, in our DFT code (609 atoms): 170 s on one H100.", "r²SCAN single point of the defect in the dipole's cell, with a search for lower electronic states, in our DFT code (609 atoms): 266 s on one H100.", "r²SCAN single point of the host alone in the dipole's cell, with a search for lower electronic states, in our DFT code (609 atoms): 256 s on one H100.", "RPBE single point of the defect in the dipole's cell, with a search for lower electronic states, in our DFT code (609 atoms): 144 s on one H100.", "RPBE single point of the host alone in the dipole's cell, with a search for lower electronic states, in our DFT code (609 atoms): 140 s on one H200.", "PBEsol relaxation of the host alone in the perfect supercell, with a search for lower electronic states, in our DFT code (216 atoms): 694 s on 16 vCPUs (AMD EPYC).", "PBEsol relaxation of the defect in the perfect supercell, with a search for lower electronic states, in our DFT code (216 atoms): 1,124 s on 16 vCPUs (AMD EPYC).", "PBEsol single point of the host alone in the perfect supercell, on a finer mesh, in our DFT code (216 atoms): 24 s on one H100.", "PBEsol single point of the defect in the perfect supercell, on a finer mesh, in our DFT code (216 atoms): 28 s on one H200.", "r²SCAN single point of the defect in the perfect supercell, with a search for lower electronic states, in our DFT code (216 atoms): 2,057 s on 16 vCPUs (AMD EPYC).", "r²SCAN single point of the host alone in the perfect supercell, with a search for lower electronic states, in our DFT code (216 atoms): 1,395 s on 16 vCPUs (AMD EPYC).", "RPBE single point of the defect in the perfect supercell, with a search for lower electronic states, in our DFT code (216 atoms): 1,370 s on 16 vCPUs (AMD EPYC).", "RPBE single point of the host alone in the perfect supercell, with a search for lower electronic states, in our DFT code (216 atoms): 748 s on 16 vCPUs (AMD EPYC)."]}